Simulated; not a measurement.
{"series": "Diffusion of Ga along grain boundaries of Au (fcc)", "what_changes": "the boundary", "about": "These values are gathered from the members' own records, and the series may have further members that aren't given here. A pair of members is compared in the methods that have both. The methods disagree on it if two put it in opposite orders, each by more than any stated margin, and it's otherwise too close to tell if one is within that margin. Signs are counted likewise. A percentage is null where the mean size is within the margin. Agreement between methods doesn't show that they're right.", "quantities": [{"quantity": "activation energy in the easiest direction, in eV", "methods_and_checks": ["r²SCAN forms and saddles in the DFT code, from a learned potential's search, with the other methods as single points on those structures, scaled to their own lattices. They're at 0 K, with one defect in a small periodic cell. Each activation energy counts from the lowest state in its own cell, so a boundary that binds the mover can have a higher one than the crystal and still carry more. H, B, C, N and O were made to travel only as interstitials. This sort missed its lab check, of activation energies in metals. Differences between guests in one metal were off by 0.41 eV, or 148% of their measured size. Differences between metals' self-diffusion were off by 0.50 eV, or 54% of their measured size. Most guests' measurements are of the triple product, which includes segregation, and were compared with the route's top over the guest in the perfect crystal. The median of three of our higher-energy boundaries stood for a polycrystal. Each was taken in its easiest direction, though a real polycrystal needs the harder ones too."], "members": [{"member": "Σ9 (221)[1-10] symmetric tilt boundary", "r²SCAN": 0.51, "PBEsol": 0.67, "RPBE": 0.49}, {"member": "Σ7 (321)[-111] symmetric tilt boundary", "r²SCAN": 0.75, "PBEsol": 0.98, "RPBE": 0.62}, {"member": "Σ5 (310)[001] symmetric tilt boundary", "r²SCAN": 0.54, "PBEsol": 0.7, "RPBE": 0.51}], "agreement": {"margin": 0.05, "all methods": {"on_each_member's_sign": {"agree": 3, "disagree": 0}, "on_each_pair's_order": {"agree": 2, "disagree": 0, "too_close_to_tell": 1}}, "PBEsol against r²SCAN": {"on_each_member's_sign": {"agree": 3, "disagree": 0}, "on_each_pair's_order": {"agree": 2, "disagree": 0, "too_close_to_tell": 1}, "mean_difference": 0.183, "mean_absolute_difference_as_percent_of_the_mean_size": 30.6, "mean_absolute_difference_in_changes_between_members_as_percent_of_their_mean_size": 29.2}, "RPBE against r²SCAN": {"on_each_member's_sign": {"agree": 3, "disagree": 0}, "on_each_pair's_order": {"agree": 2, "disagree": 0, "too_close_to_tell": 1}, "mean_difference": -0.06, "mean_absolute_difference_as_percent_of_the_mean_size": 10.0, "mean_absolute_difference_in_changes_between_members_as_percent_of_their_mean_size": 45.8}}}, {"quantity": "segregation energy of the lowest state, in eV (negative where it's bound)", "methods_and_checks": ["r²SCAN forms and saddles in the DFT code, from a learned potential's search, with the other methods as single points on those structures, scaled to their own lattices. They're at 0 K, with one defect in a small periodic cell. Each activation energy counts from the lowest state in its own cell, so a boundary that binds the mover can have a higher one than the crystal and still carry more. H, B, C, N and O were made to travel only as interstitials. This sort missed its lab check, of activation energies in metals. Differences between guests in one metal were off by 0.41 eV, or 148% of their measured size. Differences between metals' self-diffusion were off by 0.50 eV, or 54% of their measured size. Most guests' measurements are of the triple product, which includes segregation, and were compared with the route's top over the guest in the perfect crystal. The median of three of our higher-energy boundaries stood for a polycrystal. Each was taken in its easiest direction, though a real polycrystal needs the harder ones too."], "members": [{"member": "Σ9 (221)[1-10] symmetric tilt boundary", "r²SCAN": -0.34, "PBEsol": -0.34, "RPBE": -0.23}, {"member": "Σ7 (321)[-111] symmetric tilt boundary", "r²SCAN": -0.55, "PBEsol": -0.57, "RPBE": -0.43}, {"member": "Σ5 (310)[001] symmetric tilt boundary", "r²SCAN": -0.56, "PBEsol": -0.56, "RPBE": -0.45}], "agreement": {"margin": 0.05, "all methods": {"on_each_member's_sign": {"agree": 3, "disagree": 0}, "on_each_pair's_order": {"agree": 2, "disagree": 0, "too_close_to_tell": 1}}, "PBEsol against r²SCAN": {"on_each_member's_sign": {"agree": 3, "disagree": 0}, "on_each_pair's_order": {"agree": 2, "disagree": 0, "too_close_to_tell": 1}, "mean_difference": -0.00667, "mean_absolute_difference_as_percent_of_the_mean_size": 1.4, "mean_absolute_difference_in_changes_between_members_as_percent_of_their_mean_size": 9.1}, "RPBE against r²SCAN": {"on_each_member's_sign": {"agree": 3, "disagree": 0}, "on_each_pair's_order": {"agree": 2, "disagree": 0, "too_close_to_tell": 1}, "mean_difference": 0.113, "mean_absolute_difference_as_percent_of_the_mean_size": 23.4, "mean_absolute_difference_in_changes_between_members_as_percent_of_their_mean_size": 4.5}}}, {"quantity": "activation energy in the easiest direction less the perfect crystal's, in eV", "methods_and_checks": ["r²SCAN forms and saddles in the DFT code, from a learned potential's search, with the other methods as single points on those structures, scaled to their own lattices. They're at 0 K, with one defect in a small periodic cell. Each activation energy counts from the lowest state in its own cell, so a boundary that binds the mover can have a higher one than the crystal and still carry more. H, B, C, N and O were made to travel only as interstitials. This sort missed its lab check, of activation energies in metals. Differences between guests in one metal were off by 0.41 eV, or 148% of their measured size. Differences between metals' self-diffusion were off by 0.50 eV, or 54% of their measured size. Most guests' measurements are of the triple product, which includes segregation, and were compared with the route's top over the guest in the perfect crystal. The median of three of our higher-energy boundaries stood for a polycrystal. Each was taken in its easiest direction, though a real polycrystal needs the harder ones too."], "members": [{"member": "Σ9 (221)[1-10] symmetric tilt boundary", "r²SCAN": -0.12, "PBEsol": -0.32, "RPBE": -0.05}, {"member": "Σ7 (321)[-111] symmetric tilt boundary", "r²SCAN": 0.12, "PBEsol": 0.0, "RPBE": 0.08}, {"member": "Σ5 (310)[001] symmetric tilt boundary", "r²SCAN": -0.09, "PBEsol": -0.28, "RPBE": -0.03}], "agreement": {"margin": 0.05, "all methods": {"on_each_member's_sign": {"agree": 0, "disagree": 0, "too_close_to_tell": 3}, "on_each_pair's_order": {"agree": 2, "disagree": 0, "too_close_to_tell": 1}}, "PBEsol against r²SCAN": {"on_each_member's_sign": {"agree": 2, "disagree": 0, "too_close_to_tell": 1}, "on_each_pair's_order": {"agree": 2, "disagree": 0, "too_close_to_tell": 1}, "mean_difference": -0.17, "mean_absolute_difference_as_percent_of_the_mean_size": 154.5, "mean_absolute_difference_in_changes_between_members_as_percent_of_their_mean_size": 33.3}, "RPBE against r²SCAN": {"on_each_member's_sign": {"agree": 1, "disagree": 0, "too_close_to_tell": 2}, "on_each_pair's_order": {"agree": 2, "disagree": 0, "too_close_to_tell": 1}, "mean_difference": 0.03, "mean_absolute_difference_as_percent_of_the_mean_size": 51.5, "mean_absolute_difference_in_changes_between_members_as_percent_of_their_mean_size": 45.8}}}, {"quantity": "activation energy of that mover's dilute flux in the easiest direction less the perfect crystal's, in eV (with the segregation energy counted)", "methods_and_checks": ["r²SCAN forms and saddles in the DFT code, from a learned potential's search, with the other methods as single points on those structures, scaled to their own lattices. They're at 0 K, with one defect in a small periodic cell. Each activation energy counts from the lowest state in its own cell, so a boundary that binds the mover can have a higher one than the crystal and still carry more. H, B, C, N and O were made to travel only as interstitials. This sort missed its lab check, of activation energies in metals. Differences between guests in one metal were off by 0.41 eV, or 148% of their measured size. Differences between metals' self-diffusion were off by 0.50 eV, or 54% of their measured size. Most guests' measurements are of the triple product, which includes segregation, and were compared with the route's top over the guest in the perfect crystal. The median of three of our higher-energy boundaries stood for a polycrystal. Each was taken in its easiest direction, though a real polycrystal needs the harder ones too."], "members": [{"member": "Σ9 (221)[1-10] symmetric tilt boundary", "r²SCAN": -0.46, "PBEsol": -0.66, "RPBE": -0.28}, {"member": "Σ7 (321)[-111] symmetric tilt boundary", "r²SCAN": -0.43, "PBEsol": -0.57, "RPBE": -0.35}, {"member": "Σ5 (310)[001] symmetric tilt boundary", "r²SCAN": -0.65, "PBEsol": -0.84, "RPBE": -0.47}], "agreement": {"margin": 0.05, "all methods": {"on_each_member's_sign": {"agree": 3, "disagree": 0}, "on_each_pair's_order": {"agree": 2, "disagree": 1}}, "PBEsol against r²SCAN": {"on_each_member's_sign": {"agree": 3, "disagree": 0}, "on_each_pair's_order": {"agree": 2, "disagree": 0, "too_close_to_tell": 1}, "mean_difference": -0.177, "mean_absolute_difference_as_percent_of_the_mean_size": 34.4, "mean_absolute_difference_in_changes_between_members_as_percent_of_their_mean_size": 27.3}, "RPBE against r²SCAN": {"on_each_member's_sign": {"agree": 3, "disagree": 0}, "on_each_pair's_order": {"agree": 2, "disagree": 0, "too_close_to_tell": 1}, "mean_difference": 0.147, "mean_absolute_difference_as_percent_of_the_mean_size": 28.6, "mean_absolute_difference_in_changes_between_members_as_percent_of_their_mean_size": 45.5}}}]}